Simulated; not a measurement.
{"formula": "Pa2AsON", "space_group": "P3m1", "property": "band gap", "method": {"name": "HSE06, without phonons or spin–orbit coupling", "program": "dft", "known_error": "We have no test on such magnets, and in our tests on 44 magnetic insulators of 3d metals HSE06 missed the measured gap by 0.7 eV on average."}, "notes": ["The least direct gap is taken within one spin.", "HSE06 with spin–orbit coupling isn't set up here for magnets.", "Spin–orbit coupling, which is left out, may change this gap.", "The remaining notes are on the crystal's structure and ground state.", "Few compounds of Pa have been made, so a missing competing phase is likelier than usual.", "DFT can miss strong correlation in the 5f bands of protactinium, so the real states at the Fermi level may be quite different."], "caution": "The crystal's structure or ground state is in some doubt; see the notes after the results.", "values": {"band_gap_eV": 0.15, "gap_type": "indirect", "valence_top_at": "H", "conduction_bottom_at": "L", "least_direct_gap_eV": 0.37, "least_direct_gap_at": "H", "band_gap_with_spin_orbit_eV": null, "sizes_of_the_largest_moments_within_atomic_spheres_μB": {"Pa": 0.34}}, "structure": {"cell": {"a": 3.893, "c": 6.796}, "sites": [["Pa", "1a", 0, 0, 0], ["Pa", "1b", "1/3", "2/3", 0.4292], ["As", "1c", "2/3", "1/3", 0.7152], ["O", "1a", 0, 0, 0.3423], ["N", "1b", "1/3", "2/3", 0.1002]], "relaxed_in": "r²SCAN", "starting_structure": "a guess, made by putting other elements into another crystal's structure, and relaxing or resizing it with learned potentials"}, "ground_state": {"method": "r²SCAN", "program": "dft", "energy_above_hull_meV_per_atom": 0, "band_gap_eV": 0.0, "band_gap_with_spin_orbit_eV": 0.0, "magnetic_order": "ferrimagnetic"}, "notes_on_the_results": {"notes": ["Both edges belong to the spin of the positive moments.", "The remaining notes are on the crystal's structure and ground state.", "DFT often gives a metal weak moments that the real one lacks, so this one's may not be real.", "Spin–orbit coupling takes the ground state's density of states at the Fermi level from 0.23 to 0.41 per eV per atom."]}, "run_times": {"this_property": ["HSE06 single point with band energies, 3 runs (5 atoms, 196 k-points, spin-polarised): from 3.0 min to 5.1 min (both of those: bands at 10 k-points) on 16 vCPUs, summing to 11 min.", "PBEsol+U single point, 2 runs (5 atoms, 36 k-points, spin-polarised): 7 to 19 s each on 4 vCPUs.", "PBEsol+U search for the lowest filling of the orbitals (5 atoms, 36 k-points, spin-polarised, light settings): 23 s on 4 vCPUs (AMD EPYC).", "Together these used 3.1 vCPU-hours."]}}